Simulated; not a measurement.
{"formula": "Fe6AlSi5", "space_group": "Immm", "property": "orbital make-up of the electronic states", "method": {"name": "r²SCAN, with Löwdin's projections of the states", "program": "our DFT code", "known_error": "In our tests on 61 crystals, our DFT code and VASP agreed within 0.05 eV on a centre and 1 point on a share nine times in ten, but another choice of orbitals often changes a share by 10 to 60% of itself, and typically moves a centre by 0.1 eV, or by 0.3 for an early metal's d and 0.7 for a metal's p."}, "notes": ["Our DFT code projects the states on free atoms' orbitals, made orthogonal by Löwdin's method, and our own script averages over energy, so counts and shares are approximate.", "A shell's centre is the mean energy of the middle 80% of its filled states, over all its element's atoms, and its marks are the means around their 10% and 90% points. Its count includes its share of the bonds, so a formally empty shell has one too.", "Energies are from the Fermi level, and states are counted down to −12 eV, or −17 for Al 3p and Si 3p. A shell may have gaps between its marks, so its centre is a mean and needn't be a level. Weight in a distant band can pull a mark far out, and the centre too.", "Densities of states are of both spins, and are converged to about 5%, except beside narrow peaks and in dips. Those at the Fermi level are averaged over about 0.1 eV, so beside a steep edge they take in its tail.", "The rest of the states lies in shells that aren't named, such as most elements' outer s, or in no orbital, as between the atoms. Most metals' empty p shells aren't projected on, so their neighbours' counts and shares take in part of that weight."], "values": {"filled_shells": {"Fe 3d": {"electrons_per_atom": 7.2, "centre_eV": -2.01, "lower_mark_eV": -5.1, "upper_mark_eV": -0.7}, "Al 3p": {"electrons_per_atom": 2.2, "centre_eV": -5.31, "lower_mark_eV": -11.0, "upper_mark_eV": -1.5}, "Si 3p": {"electrons_per_atom": 2.8, "centre_eV": -5.47, "lower_mark_eV": -9.7, "upper_mark_eV": -2.0}}, "states_at_the_fermi_level_per_eV_per_atom": 0.13, "mean_states_per_eV_per_atom_in_ranges_from_the_fermi_level": {"−1.5 to 0 eV": 1.12, "−0.3 to 0 eV": 0.23, "0 to 0.3 eV": 0.11, "0 to 1.5 eV": 0.48}, "shares_at_the_fermi_level_percent": {"Fe 3d": 65, "Si 3p": 13, "Al 3p": 3, "the rest": 19}, "states_at_the_fermi_level_per_eV_per_atom_of_its_element": {"Fe 3d": 0.17, "Al 3p": 0.046, "Si 3p": 0.042}}, "structure": {"cell": {"a": 3.873, "b": 5.481, "c": 11.617}, "sites": [["Fe", "4g", 0, 0.2584, 0], ["Fe", "8l", 0, 0.2457, 0.3302], ["Al", "2b", 0, 0.5, 0.5], ["Si", "2c", 0.5, 0.5, 0], ["Si", "4i", 0, 0, 0.1636], ["Si", "4j", 0.5, 0, 0.3326]], "relaxed_in": "r²SCAN", "starting_structure": "a guess, made by putting other elements into another crystal's structure, and relaxing or resizing it with learned potentials"}, "ground_state": {"method": "r²SCAN", "program": "our DFT code", "energy_above_hull_meV_per_atom": 0, "magnetic_order": "none"}, "notes_on_the_results": {"notes": ["Within 1.5 eV of the Fermi level the density of states, per eV and atom and averaged over about 0.1 eV, is highest (1.99) at −1.15 eV. It stays above half of that from −2.18 to −0.68 eV. Within 1.5 eV of the Fermi level it is lowest (0.064) at +0.65 eV."]}, "run_times": {"this_property": ["Our DFT code, r²SCAN single point with density of states (12 atoms, 10×10×10 k-mesh, 18×18×18 k-mesh for the density of states): 43 s on 16 vCPUs (AMD EPYC)."]}}